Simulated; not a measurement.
{"material": "P4/mmm NbIr(101) on F-43m BN(110)", "family": "metals on semiconductors and insulators", "design": {"substrate": "BN F-43m", "film": "NbIr", "fit": 1}, "method": "One abrupt interface between two stoichiometric slabs in vacuum, at 0 K, with the film strained to the substrate. Indices are on the axes of each space group's standard setting. Each crystal was relaxed beforehand in r²SCAN+rVV10 in VASP. The learned potential PET-MAD ranked its faces and endings, and with D3 chose the arrangement, and but for magnetic metals and some other magnets set the film's thinning and inner displacements and each slab's far face, which DFT holds as they are. r²SCAN+rVV10 in our DFT code (PAW, 480 eV, dipole correction) relaxed up to 6 Å on each side of the interface, and the same atoms of each slab alone, for up to three pairs of endings. The values are those of the pair with the highest work of separation less the cost of its two cuts, which is the potential's less what the bare slabs gain in DFT. Band edges are those of the unstrained bulk crystals in HSE06, plus any spin–orbit shift from r²SCAN in VASP, lined up by the atoms' potentials in each slab's middle, and followed to the interface along any field there.", "check_against_measurements": {"summary": "The barriers were compared with published measurements on 249 pairs, whatever face was measured and with a pair's two barriers related by its measured gap, and were 0.45 eV off for electrons and 0.53 for holes (root mean square), with the largest misses on wide gaps. Their differences between two substrates under one metal beat predicting none, though for electrons only narrowly without the gaps of over 5 eV, but those between two metals on one substrate didn't: they were 0.44 eV off against 0.38, though 70% of those measured at 0.2 eV or more had the right sign. The works were compared with those of 62 pairs, mostly from liquid drops on ceramics or glass and then raised by 28% (the median by which the solid metals' calculated surface energies exceed their liquids' measured surface tensions), and were 0.76 J/m² too high on average, most of all on nitrides, SiC and diamond, and their differences were worse than predicting none (1.04 against 0.54 J/m²). The dipole is unchecked. Where two metals' barriers were calculated to differ by 0.65 eV or more, the measured difference was typically a third of that, so a ranking of metals is the calculation's, and may not hold in real contacts. The 25 electron barriers that were calculated at 0.6 eV or less, with 1.5 eV or more for holes, were 0.5 eV too low on average. About a fifth of the library was added after this comparison: most of its magnets, ordered alloys and semimetals, every crystal of over 24 atoms, and those with Pr, Nd or a noble gas. Eleven electron barriers with those metals, seven of them Cr's, were then 0.77 eV off, or 0.43 without Cr on BN, which was 2.2 eV too low. Three more were stopped unfinished.", "properties": {"electron barrier": {"bar": "missed, with an error in a change of substrate of 0.63 eV, against a bar of 0.40 and 1.31 for predicting no change", "least_change_taken_as_resolved": "0.65 eV"}, "hole barrier": {"bar": "missed, with an error in a change of substrate of 0.80 eV, against a bar of 0.40 and 1.71 for predicting no change", "least_change_taken_as_resolved": "0.8 eV"}}, "failed": {"a barrier's change between two metals on one substrate": "an error of 0.44 eV, against a bar of 0.40 and 0.38 for predicting no change", "work of separation": "an error in a change of 1.04 J/m², against a bar of 0.45 and 0.54 for predicting no change"}}, "known_limit": "Against measurements of liquid metals on crystals with a gap, this method's works of separation did worse than predicting no change. They are those of ideal, clean faces, and can be many times the measured ones, above all on diamond, SiC and nitrides. Our DFT code often warns that a k-mesh, which is shifted off Γ, lacks the crystal's symmetry. For 107 bulk crystals with that warning, the HSE06 gaps were within 0.1 eV of VASP's. Its effect on the slabs is untested.", "warnings": ["Nothing tests how far the two crystals would react in time, or whether this interface could be grown. Other faces, endings or oxygen contents can give very different values."], "substrate": {"formula": "BN", "space_group": "F-43m", "lattice_lengths_A": [3.611, 3.611, 3.611], "face": "(110)", "cells_in_the_ending": 1, "outer_planes_before_relaxing": "BN, BN at 1.3 Å, BN at 2.6 Å", "on_the_relaxed_bare_face": "each element's outermost atom lies at a depth of 0.0 Å for N and 0.2 Å for B", "hse06_gap_eV": 5.79, "r2scan_rvv10_gap_without_spin_orbit_coupling_eV": 4.96, "spin_orbit_coupling_included": false, "bare_ionisation_energy_eV": 7.96, "bare_electron_affinity_eV": 2.17}, "film": {"formula": "NbIr", "space_group": "P4/mmm", "lattice_lengths_A": [2.853, 2.853, 3.857], "face": "(101)", "cells_in_the_ending": 1, "outer_planes_before_relaxing": "NbIr, NbIr at 2.3 Å", "on_the_relaxed_bare_face": "each element's outermost atom lies at a depth of 0.0 Å for Nb and 0.1 Å for Ir", "note": "The lattice lengths are the unstrained crystal's, and the bare levels the strained film's.", "bare_work_function_eV": 4.5}, "fit": "6 cells of NbIr(101) on 9 of BN(110), with [12-1] along [1-10], in 83.0 Å² and 270 atoms; the film is strained by +4.4% and −3.3% in the plane and −0.4% along its normal", "values": {"electron_barrier_eV": 3.03, "hole_barrier_eV": 2.76, "work_of_separation_J_per_m2": 2.22, "shortest_distance_across_A": 2.09, "interface_dipole_eV": -0.7}, "standard_errors": {}, "definitions": {"electron_barrier_eV": "The substrate's conduction edge less the Fermi level.", "hole_barrier_eV": "The Fermi level less the substrate's valence edge.", "work_of_separation_J_per_m2": "The energy to part the interface into two relaxed slabs, with the film still strained.", "shortest_distance_across_A": "The shortest distance between an atom of the substrate and one of the film.", "interface_dipole_eV": "How far joining raises the film's levels against the substrate's, from where a common vacuum level puts them."}, "search": ["the learned potential PET-MAD, with D3's dispersion, relaxed 32 placings, and has a work of separation of 2.19 J/m² for this one", "BN ends, before relaxing and in one cell of its face, in BN, BN at 1.3 Å, BN at 2.6 Å", "NbIr ends, before relaxing and in one cell of its face, in NbIr, NbIr at 2.3 Å", "NbIr's (101) is (111) on the fcc-like axes that are often used for it"], "other_endings": [], "bonding": "shortest distance across 2.09 Å (Ir–N, the film's atom first); contacts within 1.17 times their covalent radii and 0.7 Å of both atoms' shortest: Ir–N 6.0 per nm² at 2.09–2.38 Å, Nb–N 8.4 per nm² at 2.19–2.61 Å, Ir–B 8.4 per nm² at 2.22–2.52 Å, Nb–B 10.8 per nm² at 2.44–2.88 Å", "structure": {"cell_A": [[-7.659, 0.0, 0.0], [-2.553, -10.832, 0.0], [0.0, 0.0, 40.32]], "symbols": "B N B N B N B N B N B N B N B N B N B N B N B N B N B N B N B N B N B N B N B N B N B N B N B N B N B N B N B N B N B N B N B N B N B N B N B N B N B N B N B N B N B N B N B N B N B N B N B N B N B N B N B N B N B N B N B N B N B N B N B N B N B N B N B N B N B N B N B N B N B N B N B N B N B N B N B N B N B N B N B N B N B N B N B N B N B N B N B N B N B N B N B N B N B N B N B N B N B N B N Nb Ir Nb Ir Nb Ir Nb Ir Nb Ir Nb Ir Nb Ir Nb Ir Nb Ir Nb Ir Nb Ir Nb Ir Nb Ir Nb Ir Nb Ir Nb Ir Nb Ir Nb Ir Nb Ir Nb Ir Nb Ir Nb Ir Nb Ir Nb Ir Nb Ir Nb Ir Nb Ir Nb Ir Nb Ir Nb Ir Nb Ir Nb Ir Nb Ir Nb Ir Nb Ir Nb Ir", "substrate_atoms": 198, "positions_from_the_learned_potential_A": [[-7.66, -3.8, 7.32], [-6.38, -4.46, 7.1], [-6.38, -5.42, 8.32], [-7.66, -6.3, 8.34], [-7.66, -7.22, 9.66], [-6.38, -4.51, 9.65], [-6.38, -5.42, 10.92], [-7.66, -6.32, 10.92], [-7.66, -3.61, 12.19], [-6.38, -4.51, 12.19], [-6.38, -5.42, 13.47], [-7.66, -6.32, 13.47], [-7.66, -7.22, 14.74], [-6.38, -4.51, 14.74], [-6.38, -5.42, 16.02], [-7.66, -6.32, 16.02], [-7.66, -7.23, 17.27], [-6.39, -4.51, 17.29], [-6.4, -5.42, 18.57], [-7.67, -6.32, 18.56], [-7.71, -7.31, 19.71], [-6.41, -4.46, 19.75], [-7.66, -0.19, 7.32], [-6.38, -0.85, 7.1], [-6.38, -1.81, 8.32], [-7.66, -2.69, 8.34], [-7.66, -3.61, 9.66], [-6.38, -0.9, 9.65], [-6.38, -1.81, 10.92], [-7.66, -2.71, 10.92], [-7.66, -0.0, 12.19], [-6.38, -0.9, 12.19], [-6.38, -1.81, 13.47], [-7.66, -2.71, 13.47], [-7.66, -3.61, 14.74], [-6.38, -0.9, 14.74], [-6.38, -1.81, 16.02], [-7.66, -2.71, 16.02], [-7.66, -3.62, 17.28], [-6.38, -0.9, 17.29], [-6.37, -1.82, 18.55], [-7.66, -2.69, 18.57], [-7.7, -3.68, 19.78], [-6.35, -0.87, 19.77], [-5.11, -3.8, 7.32], [-3.83, -4.46, 7.1], [-3.83, -5.42, 8.32], [-5.11, -6.3, 8.34], [-5.11, -7.22, 9.66], [-3.83, -4.51, 9.65], [-3.83, -5.42, 10.92], [-5.11, -6.32, 10.92], [-5.11, -3.61, 12.19], [-3.83, -4.51, 12.19], [-3.83, -5.42, 13.47], [-5.11, -6.32, 13.47], [-5.11, -7.22, 14.74], [-3.83, -4.51, 14.74], [-3.83, -5.42, 16.02], [-5.11, -6.32, 16.02], [-5.11, -7.21, 17.28], [-3.83, -4.5, 17.3], [-3.84, -5.4, 18.58], [-5.11, -6.27, 18.56], [-5.07, -7.2, 19.78], [-3.84, -4.46, 19.86], [-5.11, -0.19, 7.32], [-3.83, -0.85, 7.1], [-3.83, -1.81, 8.32], [-5.11, -2.69, 8.34], [-5.11, -3.61, 9.66], [-3.83, -0.9, 9.65], [-3.83, -1.81, 10.92], [-5.11, -2.71, 10.92], [-5.11, -0.0, 12.19], [-3.83, -0.9, 12.19], [-3.83, -1.81, 13.47], [-5.11, -2.71, 13.47], [-5.11, -3.61, 14.74], [-3.83, -0.9, 14.74], [-3.83, -1.81, 16.02], [-5.11, -2.71, 16.02], [-5.11, -3.61, 17.29], [-3.83, -0.9, 17.31], [-3.81, -1.81, 18.6], [-5.1, -2.69, 18.59], [-5.14, -3.67, 19.79], [-3.79, -0.86, 19.84], [-7.66, -7.41, 7.32], [-6.38, -8.07, 7.1], [-6.38, -9.03, 8.32], [-7.66, -9.91, 8.34], [-5.11, -0.0, 9.66], [-6.38, -8.13, 9.65], [-6.38, -9.03, 10.92], [-7.66, -9.93, 10.92], [-7.66, -7.22, 12.19], [-6.38, -8.12, 12.19], [-6.38, -9.03, 13.47], [-7.66, -9.93, 13.47], [-5.11, 0.0, 14.74], [-6.38, -8.12, 14.74], [-6.38, -9.03, 16.02], [-7.66, -9.93, 16.02], [-7.65, -10.83, 17.29], [-6.38, -8.12, 17.31], [-6.38, -9.02, 18.6], [-7.65, -9.9, 18.6], [-5.09, -0.02, 19.83], [-6.38, -8.04, 19.88], [-2.55, -3.8, 7.32], [-1.28, -4.46, 7.1], [-8.94, -5.42, 8.32], [-2.55, -6.3, 8.34], [-2.55, -7.22, 9.66], [-1.28, -4.51, 9.65], [-8.94, -5.42, 10.92], [-2.55, -6.32, 10.92], [-2.55, -3.61, 12.19], [-1.28, -4.51, 12.19], [-8.94, -5.42, 13.47], [-2.55, -6.32, 13.47], [-2.55, -7.22, 14.74], [-1.28, -4.51, 14.74], [-1.28, -5.42, 16.02], [-2.55, -6.32, 16.02], [-2.57, -7.22, 17.28], [-1.28, -4.52, 17.28], [-1.29, -5.44, 18.55], [-2.59, -6.3, 18.58], [-2.61, -7.34, 19.73], [-1.28, -4.55, 19.76], [-2.55, -0.19, 7.32], [-1.28, -0.85, 7.1], [-1.28, -1.81, 8.32], [-2.55, -2.69, 8.34], [-2.55, -3.61, 9.66], [-1.28, -0.9, 9.65], [-1.28, -1.81, 10.92], [-2.55, -2.71, 10.92], [-2.55, -0.0, 12.19], [-1.28, -0.9, 12.19], [-1.28, -1.81, 13.47], [-2.55, -2.71, 13.47], [-2.55, -3.61, 14.74], [-1.28, -0.9, 14.74], [-1.28, -1.81, 16.02], [-2.55, -2.71, 16.02], [-2.55, -3.61, 17.28], [-1.28, -0.9, 17.29], [-1.25, -1.82, 18.56], [-2.53, -2.69, 18.59], [-2.5, -3.69, 19.78], [-1.2, -0.86, 19.81], [-5.11, -7.41, 7.32], [-3.83, -8.07, 7.1], [-3.83, -9.03, 8.32], [-5.11, -9.91, 8.34], [-2.55, -0.0, 9.66], [-3.83, -8.13, 9.65], [-3.83, -9.03, 10.92], [-5.11, -9.93, 10.92], [-5.11, -7.22, 12.19], [-3.83, -8.12, 12.19], [-3.83, -9.03, 13.47], [-5.11, -9.93, 13.47], [-2.55, 0.0, 14.74], [-3.83, -8.12, 14.74], [-3.83, -9.03, 16.02], [-5.11, -9.93, 16.02], [-2.56, -0.0, 17.29], [-3.84, -8.12, 17.28], [-3.85, -9.03, 18.54], [-5.11, -9.92, 18.59], [-2.5, -0.07, 19.82], [-3.88, -8.12, 19.74], [-2.55, -7.41, 7.32], [-8.94, -8.07, 7.1], [-8.94, -9.03, 8.32], [-2.55, -9.91, 8.34], [-7.66, -0.0, 9.66], [-8.94, -8.13, 9.65], [-8.94, -9.03, 10.92], [-2.55, -9.93, 10.92], [-2.55, -7.22, 12.19], [-8.94, -8.12, 12.19], [-8.94, -9.03, 13.47], [-2.55, -9.93, 13.47], [-7.66, 0.0, 14.74], [-8.94, -8.12, 14.74], [-8.94, -9.03, 16.02], [-2.55, -9.93, 16.02], [-7.66, -0.01, 17.25], [-8.94, -8.12, 17.29], [-8.94, -9.04, 18.55], [-2.55, -9.91, 18.52], [-7.6, -0.11, 19.59], [-8.98, -8.09, 19.73], [-5.72, -1.51, 33.22], [-6.24, -4.32, 33.21], [-7.53, -3.68, 30.97], [-4.88, -2.75, 30.98], [-1.22, -4.94, 28.66], [-6.11, -4.03, 28.66], [-6.68, -2.6, 26.38], [-7.32, -5.31, 26.38], [-7.88, -3.84, 24.07], [-5.16, -2.94, 24.09], [-5.88, -1.53, 21.8], [-6.36, -4.22, 21.84], [-2.74, -10.54, 33.22], [-0.71, -2.52, 33.21], [-2.0, -1.87, 30.97], [-7.01, -0.95, 30.98], [-3.35, -3.13, 28.66], [-0.58, -2.23, 28.66], [-1.15, -0.8, 26.38], [-1.78, -3.5, 26.38], [-2.35, -2.07, 24.12], [-7.28, -1.12, 24.03], [-2.96, -10.61, 21.86], [-0.96, -2.41, 21.66], [-3.59, -3.32, 33.22], [-4.11, -6.13, 33.21], [-5.4, -5.48, 30.97], [-2.75, -4.56, 30.98], [-6.75, -6.74, 28.66], [-3.99, -5.84, 28.66], [-4.55, -4.41, 26.38], [-5.19, -7.11, 26.38], [-5.74, -5.64, 24.1], [-3.0, -4.72, 24.04], [-3.74, -3.3, 21.84], [-4.26, -6.03, 21.71], [-7.0, -6.93, 33.22], [-7.52, -9.74, 33.21], [-8.81, -9.09, 30.97], [-6.16, -8.17, 30.98], [-2.5, -10.35, 28.66], [-7.39, -9.45, 28.66], [-7.95, -8.02, 26.38], [-8.59, -10.73, 26.38], [-9.25, -9.23, 24.11], [-6.41, -8.35, 24.1], [-6.86, -6.96, 21.93], [-7.71, -9.76, 21.92], [-1.46, -5.13, 33.22], [-1.98, -7.93, 33.21], [-3.28, -7.29, 30.97], [-8.28, -6.36, 30.98], [-4.62, -8.55, 28.66], [-1.86, -7.64, 28.66], [-2.42, -6.21, 26.38], [-3.06, -8.92, 26.38], [-3.66, -7.45, 23.97], [-8.54, -6.55, 24.1], [-1.47, -5.12, 21.87], [-1.84, -7.74, 21.78], [-4.87, -8.74, 33.22], [-2.84, -0.71, 33.21], [-4.13, -0.07, 30.97], [-4.03, -9.97, 30.98], [-5.47, -1.32, 28.66], [-2.71, -0.42, 28.66], [-5.83, -9.82, 26.38], [-3.91, -1.7, 26.38], [-4.55, -0.23, 24.12], [-4.33, -10.16, 24.04], [-4.89, -8.77, 21.67], [-3.1, -0.66, 21.94]], "relaxed_positions_A": [[-7.66, -3.8, 7.32], [-6.38, -4.46, 7.1], [-6.38, -5.42, 8.32], [-7.66, -6.3, 8.34], [-7.66, -7.22, 9.66], [-6.38, -4.51, 9.65], [-6.38, -5.42, 10.92], [-7.66, -6.32, 10.92], [-7.66, -3.61, 12.19], [-6.38, -4.51, 12.19], [-6.38, -5.42, 13.47], [-7.66, -6.32, 13.47], [-7.66, -7.22, 14.74], [-6.38, -4.51, 14.74], [-6.38, -5.42, 16.02], [-7.66, -6.32, 16.02], [-7.66, -7.23, 17.29], [-6.38, -4.51, 17.29], [-6.4, -5.43, 18.59], [-7.68, -6.32, 18.58], [-7.75, -7.31, 19.75], [-6.41, -4.46, 19.77], [-7.66, -0.19, 7.32], [-6.38, -0.85, 7.1], [-6.38, -1.81, 8.32], [-7.66, -2.69, 8.34], [-7.66, -3.61, 9.66], [-6.38, -0.9, 9.65], [-6.38, -1.81, 10.92], [-7.66, -2.71, 10.92], [-7.66, 0.0, 12.19], [-6.38, -0.9, 12.19], [-6.38, -1.81, 13.47], [-7.66, -2.71, 13.47], [-7.66, -3.61, 14.74], [-6.38, -0.9, 14.74], [-6.38, -1.81, 16.02], [-7.66, -2.71, 16.02], [-7.66, -3.62, 17.29], [-6.38, -0.9, 17.28], [-6.37, -1.83, 18.57], [-7.65, -2.7, 18.56], [-7.7, -3.66, 19.81], [-6.35, -0.87, 19.79], [-5.11, -3.8, 7.32], [-3.83, -4.46, 7.1], [-3.83, -5.42, 8.32], [-5.11, -6.3, 8.34], [-5.11, -7.22, 9.66], [-3.83, -4.51, 9.65], [-3.83, -5.42, 10.92], [-5.11, -6.32, 10.92], [-5.11, -3.61, 12.19], [-3.83, -4.51, 12.19], [-3.83, -5.42, 13.47], [-5.11, -6.32, 13.47], [-5.11, -7.22, 14.74], [-3.83, -4.51, 14.74], [-3.83, -5.42, 16.02], [-5.11, -6.32, 16.02], [-5.11, -7.21, 17.3], [-3.83, -4.5, 17.31], [-3.83, -5.4, 18.6], [-5.11, -6.27, 18.58], [-5.07, -7.18, 19.83], [-3.82, -4.44, 19.9], [-5.11, -0.19, 7.32], [-3.83, -0.85, 7.1], [-3.83, -1.81, 8.32], [-5.11, -2.69, 8.34], [-5.11, -3.61, 9.66], [-3.83, -0.9, 9.65], [-3.83, -1.81, 10.92], [-5.11, -2.71, 10.92], [-5.11, 0.0, 12.19], [-3.83, -0.9, 12.19], [-3.83, -1.81, 13.47], [-5.11, -2.71, 13.47], [-5.11, -3.61, 14.74], [-3.83, -0.9, 14.74], [-3.83, -1.81, 16.02], [-5.11, -2.71, 16.02], [-5.1, -3.61, 17.3], [-3.82, -0.9, 17.31], [-3.81, -1.82, 18.62], [-5.1, -2.7, 18.6], [-5.14, -3.68, 19.8], [-3.8, -0.87, 19.84], [-7.66, -7.41, 7.32], [-6.38, -8.07, 7.1], [-6.38, -9.03, 8.32], [-7.66, -9.91, 8.34], [-5.11, -0.0, 9.66], [-6.38, -8.13, 9.65], [-6.38, -9.03, 10.92], [-7.66, -9.93, 10.92], [-7.66, -7.22, 12.19], [-6.38, -8.12, 12.19], [-6.38, -9.03, 13.47], [-7.66, -9.93, 13.47], [-5.11, 0.0, 14.74], [-6.38, -8.12, 14.74], [-6.38, -9.03, 16.02], [-7.66, -9.93, 16.02], [-7.65, -10.83, 17.31], [-6.38, -8.12, 17.31], [-6.39, -9.01, 18.62], [-7.65, -9.9, 18.6], [-5.08, -0.0, 19.87], [-6.4, -8.04, 19.91], [-2.55, -3.8, 7.32], [-1.28, -4.46, 7.1], [-8.94, -5.42, 8.32], [-2.55, -6.3, 8.34], [-2.55, -7.22, 9.66], [-1.28, -4.51, 9.65], [-8.94, -5.42, 10.92], [-2.55, -6.32, 10.92], [-2.55, -3.61, 12.19], [-1.28, -4.51, 12.19], [-8.94, -5.42, 13.47], [-2.55, -6.32, 13.47], [-2.55, -7.22, 14.74], [-1.28, -4.51, 14.74], [-1.28, -5.42, 16.02], [-2.55, -6.32, 16.02], [-2.57, -7.23, 17.29], [-1.28, -4.52, 17.28], [-1.29, -5.44, 18.56], [-2.59, -6.3, 18.58], [-2.63, -7.32, 19.77], [-1.26, -4.56, 19.77], [-2.55, -0.19, 7.32], [-1.28, -0.85, 7.1], [-1.28, -1.81, 8.32], [-2.55, -2.69, 8.34], [-2.55, -3.61, 9.66], [-1.28, -0.9, 9.65], [-1.28, -1.81, 10.92], [-2.55, -2.71, 10.92], [-2.55, 0.0, 12.19], [-1.28, -0.9, 12.19], [-1.28, -1.81, 13.47], [-2.55, -2.71, 13.47], [-2.55, -3.61, 14.74], [-1.28, -0.9, 14.74], [-1.28, -1.81, 16.02], [-2.55, -2.71, 16.02], [-2.55, -3.61, 17.3], [-1.28, -0.9, 17.29], [-1.25, -1.83, 18.55], [-2.53, -2.7, 18.59], [-2.45, -3.66, 19.81], [-1.19, -0.88, 19.82], [-5.11, -7.41, 7.32], [-3.83, -8.07, 7.1], [-3.83, -9.03, 8.32], [-5.11, -9.91, 8.34], [-2.55, -0.0, 9.66], [-3.83, -8.13, 9.65], [-3.83, -9.03, 10.92], [-5.11, -9.93, 10.92], [-5.11, -7.22, 12.19], [-3.83, -8.12, 12.19], [-3.83, -9.03, 13.47], [-5.11, -9.93, 13.47], [-2.55, 0.0, 14.74], [-3.83, -8.12, 14.74], [-3.83, -9.03, 16.02], [-5.11, -9.93, 16.02], [-2.56, 0.0, 17.3], [-3.84, -8.13, 17.28], [-3.86, -9.04, 18.56], [-5.11, -9.92, 18.6], [-2.51, -0.08, 19.81], [-3.89, -8.14, 19.76], [-2.55, -7.41, 7.32], [-8.94, -8.07, 7.1], [-8.94, -9.03, 8.32], [-2.55, -9.91, 8.34], [-7.66, -0.0, 9.66], [-8.94, -8.13, 9.65], [-8.94, -9.03, 10.92], [-2.55, -9.93, 10.92], [-2.55, -7.22, 12.19], [-8.94, -8.12, 12.19], [-8.94, -9.03, 13.47], [-2.55, -9.93, 13.47], [-7.66, 0.0, 14.74], [-8.94, -8.12, 14.74], [-8.94, -9.03, 16.02], [-2.55, -9.93, 16.02], [-7.66, -0.01, 17.25], [-8.94, -8.13, 17.29], [-8.95, -9.06, 18.57], [-2.56, -9.93, 18.54], [-7.61, -0.18, 19.54], [-9.01, -8.1, 19.73], [-5.73, -1.6, 33.21], [-6.25, -4.41, 33.21], [-7.54, -3.77, 30.97], [-4.89, -2.84, 30.97], [-1.23, -5.03, 28.66], [-6.12, -4.12, 28.66], [-6.69, -2.69, 26.37], [-7.33, -5.4, 26.37], [-7.86, -3.8, 24.03], [-5.12, -2.94, 24.11], [-5.84, -1.46, 21.84], [-6.31, -4.2, 21.84], [-2.75, -10.63, 33.21], [-0.72, -2.61, 33.21], [-2.01, -1.96, 30.97], [-7.02, -1.04, 30.97], [-3.36, -3.22, 28.66], [-0.59, -2.32, 28.66], [-1.16, -0.89, 26.37], [-1.8, -3.59, 26.37], [-2.34, -2.01, 24.12], [-7.22, -1.14, 24.07], [-2.83, -10.54, 21.97], [-0.96, -2.37, 21.59], [-3.6, -3.41, 33.21], [-4.12, -6.22, 33.21], [-5.41, -5.57, 30.97], [-2.76, -4.65, 30.97], [-6.76, -6.83, 28.66], [-4.0, -5.93, 28.66], [-4.56, -4.5, 26.37], [-5.2, -7.2, 26.37], [-5.7, -5.6, 24.13], [-2.94, -4.71, 24.05], [-3.69, -3.26, 21.9], [-4.21, -5.96, 21.69], [-7.01, -7.02, 33.21], [-7.53, -9.83, 33.21], [-8.82, -9.18, 30.97], [-6.17, -8.26, 30.97], [-2.51, -10.44, 28.66], [-7.4, -9.54, 28.66], [-7.97, -8.11, 26.37], [-8.6, -10.82, 26.37], [-9.14, -9.23, 24.13], [-6.32, -8.34, 24.08], [-6.78, -6.92, 21.95], [-7.62, -9.69, 21.88], [-1.48, -5.22, 33.21], [-2.0, -8.02, 33.21], [-3.29, -7.38, 30.97], [-8.29, -6.45, 30.97], [-4.63, -8.64, 28.66], [-1.87, -7.73, 28.66], [-2.43, -6.3, 26.37], [-3.07, -9.01, 26.37], [-3.56, -7.42, 23.94], [-8.49, -6.55, 24.1], [-1.42, -5.11, 21.89], [-1.79, -7.75, 21.77], [-4.88, -8.83, 33.21], [-2.85, -0.8, 33.21], [-4.14, -0.16, 30.97], [-4.04, -10.06, 30.97], [-5.49, -1.41, 28.66], [-2.72, -0.51, 28.66], [-5.84, -9.91, 26.37], [-3.92, -1.79, 26.37], [-4.48, -0.2, 24.12], [-4.26, -10.15, 24.06], [-4.79, -8.74, 21.72], [-3.03, -0.59, 21.91]], "largest_force_eV_per_A": 0.17}, "run_times": ["structure search with the learned potential PET-MAD and D3 (270 atoms): 1,069 s on 16 vCPUs (AMD EPYC).", "r²SCAN+rVV10 potentials and edges of a bulk crystal in our DFT code (2 atoms): 5 s on 16 vCPUs (AMD EPYC).", "HSE06 band edges of a bulk crystal in our DFT code (2 atoms): 6 s on 16 vCPUs (AMD EPYC).", "r²SCAN+rVV10 relaxation of a slab in our DFT code, 3 runs (72 to 270 atoms): 212 to 1,779 s each on 16 vCPUs (AMD EPYC, Intel Xeon).", "r²SCAN+rVV10 single point of a slab in our DFT code (270 atoms): 280 s on 60 vCPUs (Intel Xeon).", "r²SCAN+rVV10 single point of a slab in our DFT code, 2 runs (72 to 198 atoms): 123 s each on 16 vCPUs (AMD EPYC, Intel Xeon)."]}